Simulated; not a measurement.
{"formula": "Ta5Cu4Ge4", "space_group": "I4/m", "property": "Bader charges", "method": {"name": "r²SCAN, with Bader's analysis of the density", "program": "our DFT code", "known_error": "In our tests on over 100 crystals, our DFT code's and VASP's mean charges of an element differed by 0.01 e in the median, and by about 0.3 e at most, in perchlorates, where our DFT code's match a calculation with all the electrons."}, "notes": ["Sites are numbered by element in the order of the structure's list, and are given only where an element's atoms differ by 0.05 e or more.", "A Bader charge is not an oxidation state: in a salt it's usually smaller, and in an alloy it also counts how the atoms share the space.", "Our own script averages the atoms' charges, and gives any maximum of the density on a bond between two like atoms of a non-metal or metalloid to those atoms.", "Electrons between the atoms, as in an electride, count as an atom's unless the density has a maximum there.", "The values leave out spin–orbit coupling."], "structure": {"cell": {"a": 10.25, "c": 3.664}, "sites": [["Ta", "2a", 0, 0, 0], ["Ta", "8h", 0.3052, 0.3726, 0], ["Cu", "8h", 0.1015, 0.5803, 0], ["Ge", "8h", 0.061, 0.2527, 0]], "relaxed_in": "r²SCAN", "starting_structure": "a guess, made by putting other elements into another crystal's structure, and relaxing or resizing it with learned potentials"}, "values": {"mean_charges_e": {"Ta": 0.93, "Cu": -0.13, "Ge": -1.03}, "charges_of_unlike_sites_e": {"Ta1": 0.67, "Ta2": 0.99}, "mean_basin_volumes_Å3": {"Ta": 15.6, "Cu": 12.0, "Ge": 16.7}}, "ground_state": {"method": "r²SCAN", "program": "our DFT code", "energy_above_hull_meV_per_atom": 0, "magnetic_order": "none"}, "run_times": {"this_property": ["Our DFT code, r²SCAN single point with Bader charges (13 atoms, 648 k-points): 19 s on 16 vCPUs (AMD EPYC)."]}}